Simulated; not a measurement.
{"property": "nucleation of a metal on a surface: a small cluster, flat against heaped", "metal": "Ni", "atoms": 3, "substrate": "monolayer MoSe₂", "series": ["Ni clusters on monolayer MoSe₂, by the number of atoms", "Clusters of 3 atoms on monolayer MoSe₂, by the metal", "Clusters of 3 Ni atoms, by the substrate"], "slab": "It's one free-standing layer. Its cell has 48 atoms.", "method": "Plane-wave PAW DFT, with a dipole correction, a 2×2 k-mesh and 0.03 eV of Gaussian smearing, from which the energies are extrapolated to none. r²SCAN+rVV10 (cutoff 510 eV) chose the structures. PBEsol (420 eV) and rev-vdW-DF2 (420 eV) relaxed those again wherever they give a value, with no wider search. Each of these has its own lattice constant. In the DFT code each final energy had a search for lower electronic states with collinear spins, which doesn't try every magnetic order. There is no spin–orbit, zero-point or thermal term, and no vibrations were calculated. The free atom is in each method's lowest state, which needn't be the real atom's.", "search": "The learned potentials PET-MAD-S v1.6.0 and PET-OMat-S v1.0.0 (with D3) and a third one relaxed 370 random, grown and altered starts, and any that split or came within 4.3 Å of its periodic image was dropped. r²SCAN+rVV10 at 450 eV on a 1×1 k-mesh shifted off Γ began to relax 20 of their low structures, and went on with 9, of which 3 had the full settings. A potential also chose some of the relaxations' steps, but every structure here ends on DFT's own forces (at most 0.06 eV/Å, or 0.08 in the other relaxed methods).", "definitions": "A cluster is heaped if an atom sits on top of others, or stands over 1.2 Å above one and clearly further from the slab, so an upright one counts. Any other is called flat, and can be tilted, puckered or even three-dimensional. Either may be a saddle. One under which a bond of the slab has parted counts apart, as reacted. Reactions, alloying and defects weren't searched for. But for their difference, the energies are of the lower of flat and heaped, and a positive binding is a gain.", "known_errors": "This method missed our own marks against measurements. In r²SCAN+rVV10, dimers' binding on metals had a median error of 47% (0.09 eV; always guessing the measured median gives 34%), too strong in 6 of 14, with the right sign in 10 of 11 changes over 0.1 eV. Lone atoms' binding, nearly all on metals, had a median error of 26% (0.53 eV; always guessing the measured median gives 15%), too strong in 21 of 26, with the right sign in 48 of 62 changes over 0.1 eV. Whether the flat cluster of six is the lower gave the observed wetting in 50 of 59 pairs, and wrongly said 'wets' in 9 and 'does not wet' in 0, while guessing that metals alone are wetted gets 50. No nitride, silica or passivated face was among these. A search of twice the effort from another seed, on 25 random pairs of this sort, ended over 0.1 eV lower for 8 of 129 structures and as much higher for 1 (by at most 1.2 eV, or 11% of that one's binding against free atoms). It found 6 forms that the first hadn't, and missed 3. With a denser mesh (and a metal one layer thicker) or a wider sheet, the binding per atom of 12 clusters of four against free atoms moved by at most 0.09 eV (2%). Heaped less flat moved by at most 0.11 eV (10% of its mean size), but for one case whose new search missed the lowest heap, by 2.0 eV.", "doubts": ["Some of these results are doubtful; see the notes after them."], "energies_eV": {"heaped less flat, for the whole cluster (positive if flat is lower)": {"r²SCAN+rVV10": 0.47, "PBEsol": 0.89, "rev-vdW-DF2": 0.56}, "binding per atom, against lone adatoms": {"r²SCAN+rVV10": 0.04, "PBEsol": 0.05, "rev-vdW-DF2": 0.04}, "binding of the last atom, against a lone adatom": {"r²SCAN+rVV10": 0.24, "PBEsol": 0.21, "rev-vdW-DF2": 0.24}, "energy per atom over the bulk metal": {"r²SCAN+rVV10": 1.97, "PBEsol": 1.82, "rev-vdW-DF2": 1.83}, "binding per atom, against free atoms": {"r²SCAN+rVV10": 2.88, "PBEsol": 3.64, "rev-vdW-DF2": 3.05}}, "agreement_on_the_sign": {"heaped less flat, for the whole cluster (positive if flat is lower)": "all 3 methods agree", "binding per atom, against lone adatoms": "too close to tell, as a value is within 0.04 eV of zero"}, "reacted_over_the_lowest_intact_in_r²SCAN+rVV10_eV": -1.47, "structures_in_r²SCAN+rVV10": {"surface_cell_ang": [[13.22, 0.0], [6.61, 11.44]], "flat": {"shape": "planar", "raised_atoms": 0, "distances_between_neighbours_ang": [3.22, 3.22, 3.22], "each_atom's_nearest_in_the_slab_ang": ["Se 2.19, Se 2.19, Se 2.26", "Se 2.19, Se 2.19, Se 2.26", "Se 2.19, Se 2.19, Se 2.26"], "heights_over_the_clean_slab's_highest_atom_but_H_ang": [1.04, 1.04, 1.04], "largest_move_of_a_slab_atom_but_H_ang": 0.15, "bader_charge_e": 0.67, "atoms'_Hirshfeld_moments_muB": [0.0, 0.0, 0.0], "moment_of_the_cell_muB": 0.0, "highest_filled_and_lowest_empty_level_on_the_mesh_from_the_vacuum_eV": [-4.89, -3.71], "binding_within_the_cluster_lifted_off_and_frozen_eV": 2.06, "binding_of_that_frozen_cluster_to_the_slab_eV": 6.57, "distance_to_its_periodic_image_ang": 10.0, "atoms_from_its_middle_ang": ["Ni 0.00 -1.86 0.00", "Ni -1.61 0.93 0.00", "Ni 1.61 0.93 0.00"], "nearest_slab_atoms_ang": ["Se 0.00 2.05 -0.98", "Se 1.77 -1.02 -0.98", "Se -1.77 -1.02 -0.98", "Se -3.38 1.95 -0.97", "Se 0.00 -3.90 -0.97", "Se 3.38 1.95 -0.97", "Mo -1.67 0.96 -2.67", "Mo 0.00 -1.93 -2.67", "Mo 1.67 0.96 -2.67"]}, "heaped": {"shape": "planar", "raised_atoms": 1, "distances_between_neighbours_ang": [2.32, 2.33, 3.04], "each_atom's_nearest_in_the_slab_ang": ["Se 2.20, Se 2.25, Se 2.32", "Se 2.20, Se 2.24, Se 2.32", "Se 3.23"], "heights_over_the_clean_slab's_highest_atom_but_H_ang": [1.11, 1.1, 2.8], "largest_move_of_a_slab_atom_but_H_ang": 0.16, "bader_charge_e": 0.41, "atoms'_Hirshfeld_moments_muB": [0.3, 0.3, 1.4], "moment_of_the_cell_muB": 2.0, "highest_filled_and_lowest_empty_level_on_the_mesh_from_the_vacuum_eV": [-4.66, -4.09], "binding_within_the_cluster_lifted_off_and_frozen_eV": 3.92, "binding_of_that_frozen_cluster_to_the_slab_eV": 4.25, "distance_to_its_periodic_image_ang": 10.2, "atoms_from_its_middle_ang": ["Ni -0.63 -1.40 -0.56", "Ni 0.89 1.24 -0.57", "Ni -0.26 0.16 1.13"], "nearest_slab_atoms_ang": ["Se 1.12 -0.66 -1.68", "Se -0.75 2.35 -1.62", "Se -2.42 -0.54 -1.63", "Se 2.68 2.31 -1.57", "Se -0.66 -3.49 -1.57", "Mo 0.98 1.35 -3.29", "Mo -0.68 -1.54 -3.29"]}, "reacted": {"shape": "planar", "distances_between_neighbours_ang": [2.34, 2.34, 2.88], "each_atom's_nearest_in_the_slab_ang": ["Se 2.34, Mo 2.44, Se 2.60, Se 2.60", "Se 2.25, Se 2.26, Se 2.32", "Se 2.25, Se 2.26, Se 2.32"], "heights_over_the_clean_slab's_highest_atom_but_H_ang": [0.18, 1.01, 1.01], "slab_bonds_parted": {"Mo–Se": 3}, "largest_move_of_a_slab_atom_but_H_ang": 2.44, "bader_charge_e": 0.63, "atoms'_Hirshfeld_moments_muB": [0.7, 0.5, 0.5], "moment_of_the_cell_muB": 2.0, "highest_filled_and_lowest_empty_level_on_the_mesh_from_the_vacuum_eV": [-4.98, -4.59], "distance_to_its_periodic_image_ang": 10.3, "atoms_from_its_middle_ang": ["Ni 0.00 1.10 -0.55", "Ni -1.44 -0.55 0.28", "Ni 1.44 -0.55 0.28"], "nearest_slab_atoms_ang": ["Se 0.00 0.44 1.70", "Se 1.64 -2.56 -0.73", "Se -1.64 -2.56 -0.73", "Se 3.32 0.37 -0.73", "Se -3.32 0.37 -0.73", "Mo 0.00 2.32 -2.66", "Se 1.61 3.11 -0.84", "Se -1.61 3.11 -0.84", "Mo 1.57 -0.53 -2.39", "Mo -1.57 -0.53 -2.39"]}}, "lone_adatom": {"binding_against_the_free_atom_eV": {"r²SCAN+rVV10": 2.84, "PBEsol": 3.59, "rev-vdW-DF2": 3.01}, "in_r²SCAN+rVV10": {"each_atom's_nearest_in_the_slab_ang": ["Se 2.21, Se 2.21, Se 2.21"], "heights_over_the_clean_slab's_highest_atom_but_H_ang": [0.96], "largest_move_of_a_slab_atom_but_H_ang": 0.13, "bader_charge_e": 0.25, "atoms'_Hirshfeld_moments_muB": [0.0], "moment_of_the_cell_muB": 0.0, "highest_filled_and_lowest_empty_level_on_the_mesh_from_the_vacuum_eV": [-5.26, -3.68]}}, "free_atom's_unpaired_electrons": {"r²SCAN+rVV10": 2.0, "PBEsol": 2.0, "rev-vdW-DF2": 2.0, "HSE06+D3(BJ)": 2.0}, "bulk_metal_cohesive_energy_eV": {"r²SCAN+rVV10": 4.85, "PBEsol": 5.46, "rev-vdW-DF2": 4.88}, "clean_slab_in_r²SCAN+rVV10": {"band_edges_from_the_vacuum_on_a_3x3_mesh_through_Gamma_eV": [-5.58, -4.01]}, "other_runs": "Those of the lone adatom, the clean slab and the other references are in this pair's record of two atoms, and each smaller cluster's in its own.", "notes_on_the_results": {"doubts": ["With 2 and 3 Ni a reacted structure lies lower in r²SCAN+rVV10, so the intact ones that the energies use are only metastable.", "The program questioned the state or energy of the free atom in rev-vdW-DF2 (unfinished_search)."]}, "run_times": ["relaxations with a learned potential, and not DFT, 4 runs (51 atoms): 1 to 12 s each on one shared H100.", "search for a cluster's structures on the learned potential PET-MAD-S v1.6.0 (51 atoms): 205 s on 8 vCPUs (Intel Xeon).", "search for a cluster's structures on the learned potential PET-OMat-S v1.0.0 (51 atoms): 193 s on 8 vCPUs (Intel Xeon).", "r²SCAN+rVV10 points of a first look at a cluster, in the DFT code, 9 runs (51 atoms): 150 to 1,363 s each on 8 vCPUs (AMD EPYC, AMD EPYC 9755, Intel Xeon).", "r²SCAN+rVV10 points of a first look at a cluster (first steps chosen on PET-MAD-S v1.6.0, corrected to them), in the DFT code, 4 runs (51 atoms): 130 to 369 s each on 8 vCPUs (AMD EPYC, AMD EPYC 9755).", "r²SCAN+rVV10 points of a first look at a cluster (first steps chosen on PET-OMat-S v1.0.0, corrected to them), in the DFT code, 7 runs (51 atoms): 137 to 541 s each on 8 vCPUs (AMD EPYC, AMD EPYC 9755, Intel Xeon).", "r²SCAN+rVV10 points that relax a cluster, in the DFT code, 5 runs (51 atoms): 228 to 1,057 s each on 8 vCPUs (Intel Xeon).", "r²SCAN+rVV10 points that relax a cluster (first steps chosen on PET-OMat-S v1.0.0, corrected to them), in the DFT code, 3 runs (51 atoms): 353 to 731 s each on 8 vCPUs (Intel Xeon).", "r²SCAN+rVV10 points that relax a cluster, with the search for lower states, in the DFT code, 2 runs (51 atoms): 452 to 1,331 s each on 16 vCPUs (AMD EPYC, Intel Xeon).", "r²SCAN+rVV10 points that relax a cluster, with the search for lower states (first steps chosen on PET-OMat-S v1.0.0, corrected to them), in the DFT code (51 atoms): 1,042 s on 16 vCPUs (Intel Xeon).", "PBEsol points that relax a cluster, with the search for lower states, in the DFT code, 2 runs (51 atoms): 68 to 487 s each on 16 vCPUs (AMD EPYC, Intel Xeon).", "rev-vdW-DF2 points that relax a cluster, with the search for lower states, in the DFT code, 2 runs (51 atoms): 86 to 215 s each on 16 vCPUs (AMD EPYC).", "r²SCAN+rVV10 single points of a cluster lifted off its slab, with the search for lower states, in the DFT code, 2 runs (3 atoms): 202 to 604 s each on 8 vCPUs (AMD EPYC, Intel Xeon)."]}